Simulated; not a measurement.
{"series": "The slip by 1/3[2 -1 -1 0] on (0 0 0 1), in the shuffle set in hexagonal-diamond crystals", "what_changes": "the crystal", "about": "These values are gathered from the members' own records, and the series may have further members that aren't given here. A pair of members is compared in the methods that have both. The methods disagree on it if two put it in opposite orders, each by more than any stated margin, and it's otherwise too close to tell if one is within that margin. Signs are counted likewise. A percentage is null where the mean size is within the margin. Agreement between methods doesn't show that they're right.", "quantities": [{"quantity": "the highest energy on the straight path, in mJ/m²", "methods_and_checks": ["r²SCAN relaxed a member in the DFT code, with plane waves and PAW, and any other functional is a single point on that structure, scaled to its own volume but for HSE06 and TASK. The energy of slip hasn't been checked against measurements."], "members": [{"member": "Si", "r2SCAN": 1981.0, "HSE06": 2113.0, "PBEsol": 1621.0, "LDA": 1659.0}, {"member": "Ge", "note": "In HSE06 the DFT code warned of gap_may_close. That is a numerical caution on a cell with little or no gap, and not a finding.", "r2SCAN": 1497.0, "HSE06": 1608.0, "PBEsol": 1187.0, "LDA": 1232.0}], "agreement": {"margin": 5.0, "all methods": {"on_each_member's_sign": {"agree": 2, "disagree": 0}, "on_each_pair's_order": {"agree": 1, "disagree": 0}}, "HSE06 against r2SCAN": {"on_each_member's_sign": {"agree": 2, "disagree": 0}, "on_each_pair's_order": {"agree": 1, "disagree": 0}, "mean_difference": 122.0, "mean_absolute_difference_as_percent_of_the_mean_size": 7.0, "mean_absolute_difference_in_changes_between_members_as_percent_of_their_mean_size": 4.3}, "PBEsol against r2SCAN": {"on_each_member's_sign": {"agree": 2, "disagree": 0}, "on_each_pair's_order": {"agree": 1, "disagree": 0}, "mean_difference": -335.0, "mean_absolute_difference_as_percent_of_the_mean_size": 19.3, "mean_absolute_difference_in_changes_between_members_as_percent_of_their_mean_size": 10.3}, "LDA against r2SCAN": {"on_each_member's_sign": {"agree": 2, "disagree": 0}, "on_each_pair's_order": {"agree": 1, "disagree": 0}, "mean_difference": -294.0, "mean_absolute_difference_as_percent_of_the_mean_size": 16.9, "mean_absolute_difference_in_changes_between_members_as_percent_of_their_mean_size": 11.8}}}]}